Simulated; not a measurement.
{"formula": "Ca4SiSb", "space_group": "P4/mmm", "property": "orbital make-up of the electronic states", "method": {"name": "r²SCAN, with Löwdin's projections of the states", "program": "our DFT code", "known_error": "In our tests on 61 crystals, our DFT code and VASP agreed within 0.05 eV on a centre and 1 point on a share nine times in ten, but another choice of orbitals often changes a share by 10 to 60% of itself, and typically moves a centre by 0.1 eV, or by 0.3 for an early metal's d and 0.7 for a metal's p."}, "notes": ["Our DFT code projects the states on free atoms' orbitals, made orthogonal by Löwdin's method, and our own script averages over energy, so counts and shares are approximate.", "A shell's centre is the mean energy of the middle 80% of its filled states, over all its element's atoms, and its marks are the means around their 10% and 90% points. Its count includes its share of the bonds, so a formally empty shell has one too.", "Energies are from the Fermi level, and states are counted down to −17 eV. A shell may have gaps between its marks, so its centre is a mean and needn't be a level. Weight in a distant band can pull a mark far out, and the centre too.", "Densities of states are of both spins, and are converged to about 5%, except beside narrow peaks and in dips. Those at the Fermi level are averaged over about 0.1 eV, so beside a steep edge they take in its tail.", "The rest of the states lies in shells that aren't named, such as most elements' outer s, or in no orbital, as between the atoms. Most metals' empty p shells aren't projected on, so their neighbours' counts and shares take in part of that weight.", "The empty d shell of Ca is projected on for the shares, and not for the counts.", "The d shell of Ca is wide enough to take in part of the neighbours' states, so its weight at the Fermi level can be too high.", "These states are calculated without spin–orbit coupling, which would split Sb 5p."], "structure": {"cell": {"a": 5.12, "c": 7.312}, "sites": [["Ca", "4i", 0, 0.5, 0.2323], ["Si", "1a", 0, 0, 0], ["Sb", "1d", 0.5, 0.5, 0.5]], "relaxed_in": "r²SCAN", "starting_structure": "a guess, made by putting other elements into a known structure and scaling its cell"}, "values": {"filled_shells": {"Si 3p": {"electrons_per_atom": 4.5, "centre_eV": -1.88, "lower_mark_eV": -2.8, "upper_mark_eV": -1.5}, "Sb 5s": {"electrons_per_atom": 1.8, "centre_eV": -9.86, "lower_mark_eV": -10.0, "upper_mark_eV": -9.2}, "Sb 5p": {"electrons_per_atom": 5.0, "centre_eV": -3.01, "lower_mark_eV": -3.7, "upper_mark_eV": -2.0}}, "states_at_the_fermi_level_per_eV_per_atom": 0.44, "mean_states_per_eV_per_atom_in_ranges_from_the_fermi_level": {"−1.5 to 0 eV": 0.13, "−0.3 to 0 eV": 0.38, "0 to 0.3 eV": 0.46, "0 to 1.5 eV": 0.7}, "shares_at_the_fermi_level_percent": {"Ca 3d": 81, "Si 3p": 3, "Sb 5p": 1, "the rest": 15}, "states_at_the_fermi_level_per_eV_per_atom_of_its_element": {"Ca 3d": 0.54, "Si 3p": 0.072, "Sb 5s": 0.006, "Sb 5p": 0.021}}, "ground_state": {"method": "r²SCAN", "program": "our DFT code", "energy_above_hull_meV_per_atom": 22, "magnetic_order": "none"}, "notes_on_the_results": {"notes": ["Within 1.5 eV of the Fermi level the density of states, per eV and atom and averaged over about 0.1 eV, is highest (1.61) at the upper end of that range. Unaveraged, it is under 0.002, as in a gap or a very light band, from about −1.28 to −0.73 eV."]}, "run_times": {"this_property": ["Our DFT code, r²SCAN single point with density of states, 2 runs (6 atoms, 245 k-points, 1,521-point k-mesh for the density of states): 28 to 36 s each on 4 vCPUs (AMD EPYC).", "Of these, the runs added for the analysis of the shells (methods run: r²SCAN) used 1.9 vCPU-minutes.", "Of these, the runs added for the analysis of the Fermi level (methods run: r²SCAN) used 2.4 vCPU-minutes.", "A calculation may also rest on runs that weren't added for it."]}}